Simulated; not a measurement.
{"formula": "LaAtBr", "space_group": "Cmcm", "property": "Bader charges", "method": {"name": "r²SCAN+rVV10, with Bader's analysis of the density", "program": "our DFT code", "known_error": "In our tests on over 100 crystals, our DFT code's and VASP's mean charges of an element differed by 0.01 e in the median, and by about 0.3 e at most, in perchlorates, where our DFT code's match a calculation with all the electrons."}, "notes": ["A Bader charge is not an oxidation state: in a salt it's usually smaller, and in an alloy it also counts how the atoms share the space.", "Our own script averages the atoms' charges, and gives any maximum of the density on a bond between two like atoms of a non-metal or metalloid to those atoms.", "Electrons between the atoms, as in an electride, count as an atom's unless the density has a maximum there.", "The values leave out spin–orbit coupling.", "The remaining notes are on the crystal's structure and ground state.", "Nearly all the compounds of At from which the hull is built are copies of like elements' compounds, so a missing competing phase is likelier than usual.", "Spin–orbit coupling, left out unless a result names it, is strong in At. In our r²SCAN tests it raised four astatides' formation energies by 0.2 eV per At atom, lowered KAtF₄'s by as much, and narrowed the astatides' gaps by up to 0.9 eV."], "values": {"mean_charges_e": {"La": 1.4, "At": -0.62, "Br": -0.78}, "mean_basin_volumes_Å3": {"La": 24.7, "At": 46.8, "Br": 34.9}}, "structure": {"cell": {"a": 5.417, "b": 14.424, "c": 5.45}, "sites": [["La", "4c", 0, 0.2498, 0.25], ["At", "4c", 0, 0.6043, 0.25], ["Br", "4c", 0, 0.8634, 0.25]], "relaxed_in": "r²SCAN+rVV10", "starting_structure": "a guess, made by putting other elements into another crystal's structure, with its cell estimated from like compounds, by learned potentials and a fit to DFT's volumes"}, "ground_state": {"method": "r²SCAN+rVV10", "program": "our DFT code", "energy_above_hull_meV_per_atom": 32, "magnetic_order": "none"}, "notes_on_the_results": {"notes": ["The remaining notes are on the crystal's structure and ground state.", "The crystal's relaxation began in space group P2_1/m with 6 atoms in the primitive cell, and ended within 0.03 Å of the higher symmetry of space group Cmcm."]}, "run_times": {"this_property": ["Our DFT code, r²SCAN+rVV10 single point with Bader charges (6 atoms, 420 k-points): 18 s on 16 vCPUs (Intel Xeon)."]}}